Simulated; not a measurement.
{"material": "Cmce LaOS(111) on I4₁22 CdAs₂(100)", "family": "junctions of semiconductors and insulators", "design": {"substrate": "CdAs2", "film": "LaOS", "fit": 1}, "method": "One abrupt interface between two stoichiometric slabs in vacuum, at 0 K, with the film strained to the substrate. Indices are on the axes of each space group's standard setting. Each crystal was relaxed beforehand in r²SCAN+rVV10 in VASP. The learned potential PET-MAD ranked its faces and endings, and with D3 chose the arrangement, and but for magnetic metals and some other magnets set the film's thinning and inner displacements and each slab's far face, which DFT holds as they are. r²SCAN+rVV10 in our DFT code (PAW, 480 eV, dipole correction) relaxed up to 6 Å on each side of the interface, and the same atoms of each slab alone, for up to three pairs of endings. The values are those of the pair with the highest work of separation less the cost of its two cuts, which is the potential's less what the bare slabs gain in DFT. Band edges are those of the unstrained bulk crystals in HSE06, plus any spin–orbit shift from r²SCAN in VASP, lined up by the atoms' potentials in each slab's middle, and followed to the interface along any field there.", "check_against_measurements": {"summary": "The valence offsets were compared with published measurements on 103 pairs, whatever face was measured, and the conduction offsets on 40, many of them derived from measured gaps. They were 0.91 and 0.93 eV off (root mean square). Half of the valence offsets were within 0.38 eV, but 19 missed by over 1 eV, and the worst by 3.9 eV. Sorted afterwards, those with a face that is said to be made neutral by a partly filled plane, or with a warning of a field, did no better than predicting no change, and those with a gap of over 6 eV were about 1.2 eV off. The work and the dipole are unchecked. About a fifth of the library was added after this comparison: most of its magnets, ordered alloys and semimetals, every crystal of over 24 atoms, and those with Pr, Nd or a noble gas.", "properties": {"valence offset": {"bar": "missed, with a mean error in a change of 0.92 eV, against a bar of 0.35 and 1.76 for predicting no change", "least_change_taken_as_resolved": "0.95 eV"}, "conduction offset": {"bar": "missed, with a mean error in a change of 0.70 eV, against a bar of 0.35 and 1.42 for predicting no change", "least_change_taken_as_resolved": "0.95 eV"}}}, "known_limit": "Our DFT code often warns that a k-mesh, which is shifted off Γ, lacks the crystal's symmetry. For 107 bulk crystals with that warning, the HSE06 gaps were within 0.1 eV of VASP's. Its effect on the slabs is untested.", "warnings": ["Nothing tests how far the two crystals would react in time, or whether this interface could be grown. Other faces, endings or oxygen contents can give very different values."], "caution": "Some of these results are doubtful; see the notes after them.", "substrate": {"formula": "CdAs2", "space_group": "I4_122", "lattice_lengths_A": [7.997, 7.997, 4.701], "face": "(100)", "cells_in_the_ending": 1, "outer_planes_before_relaxing": "Cd, As at 0.5 Å, As₂ at 2.0 Å (the cut goes through a plane of Cd₂, and leaves it partly filled, with Cd)", "on_the_relaxed_bare_face": "each element's outermost atom lies at a depth of 0.0 Å for Cd and 0.4 Å for As", "hse06_gap_eV": 0.91, "r2scan_rvv10_gap_without_spin_orbit_coupling_eV": 0.6, "spin_orbit_coupling_included": true, "bare_ionisation_energy_eV": 4.85, "bare_electron_affinity_eV": 3.94}, "film": {"formula": "LaOS", "space_group": "Cmce", "lattice_lengths_A": [13.189, 5.927, 5.923], "face": "(111)", "cells_in_the_ending": 1, "outer_planes_before_relaxing": "La₂, O₂S at 0.4 Å, S₂ at 1.4 Å, O₂S at 2.4 Å", "on_the_relaxed_bare_face": "each element's outermost atom lies at a depth of 0.0 Å for S, 0.6 Å for La and 0.7 Å for O", "note": "The lattice lengths are the unstrained crystal's, and the bare levels the strained film's.", "hse06_gap_eV": 2.51, "r2scan_rvv10_gap_without_spin_orbit_coupling_eV": 1.82, "spin_orbit_coupling_included": true, "bare_ionisation_energy_eV": 3.54, "bare_electron_affinity_eV": 1.02}, "fit": "2 cells of LaOS(111) on 3 of CdAs₂(100), with [11-2] along [01-1], in 112.8 Å² and 228 atoms; the film is strained by −0.3% and −2.5% in the plane and +1.2% along its normal", "values": {"valence_offset_eV": -0.04, "conduction_offset_eV": 1.56, "work_of_separation_J_per_m2": 0.9, "shortest_distance_across_A": 2.18, "interface_dipole_eV": -1.35, "alignment": "between types I and II, as the two valence edges are nearly level"}, "standard_errors": {}, "definitions": {"valence_offset_eV": "The film's valence edge less the substrate's.", "conduction_offset_eV": "The film's conduction edge less the substrate's.", "work_of_separation_J_per_m2": "The energy to part the interface into two relaxed slabs, with the film still strained.", "shortest_distance_across_A": "The shortest distance between an atom of the substrate and one of the film.", "interface_dipole_eV": "How far joining raises the film's levels against the substrate's, from where a common vacuum level puts them."}, "search": ["the learned potential PET-MAD, with D3's dispersion, relaxed 32 placings, and has a work of separation of 0.87 J/m² for this one", "CdAs₂ ends, before relaxing and in one cell of its face, in Cd, As at 0.5 Å, As₂ at 2.0 Å (the cut goes through a plane of Cd₂, and leaves it partly filled, with Cd)", "LaOS ends, before relaxing and in one cell of its face, in La₂, O₂S at 0.4 Å, S₂ at 1.4 Å, O₂S at 2.4 Å"], "other_endings": [], "bonding": "shortest distance across 2.18 Å (O–Cd, the film's atom first); contacts within 1.17 times their covalent radii and 0.7 Å of both atoms' shortest: O–Cd 1.8 per nm² at 2.18–2.28 Å, S–Cd 5.3 per nm² at 2.43–2.73 Å, La–As 6.2 per nm² at 3.11–3.62 Å", "structure": {"cell_A": [[4.701, 7.997, 0.0], [-9.402, 7.997, 0.0], [0.0, 0.0, 57.6]], "symbols": "Cd As As As As Cd Cd As As As As Cd Cd As As As As Cd Cd As As As As Cd Cd As As As As Cd Cd As As As As Cd Cd As As As As Cd Cd As As As As Cd Cd As As As As Cd Cd As As As As Cd Cd As As As As Cd Cd As As As As Cd Cd As As As As Cd Cd As As As As Cd Cd As As As As Cd Cd As As As As Cd Cd As As As As Cd Cd As As As As Cd La La O S O S S O S O La La La La O S O S S O S O La La La La O S O S S O S O La La La La O S O S S O S O La La La La O S O S S O S O La La La La O S O S S O S O La La La La O S O S S O S O La La La La O S O S S O S O La La La La O S O S S O S O La La La La O S O S S O S O La La", "substrate_atoms": 108, "positions_from_the_learned_potential_A": [[0.08, 8.5, 6.75], [-2.71, 10.2, 6.83], [-4.11, 11.6, 8.27], [-1.85, 8.55, 8.45], [-0.54, 10.09, 9.84], [-2.4, 12.06, 10.26], [-3.61, 8.09, 10.52], [-5.29, 5.99, 10.88], [-6.46, 7.51, 12.38], [-4.11, 12.48, 12.38], [-2.94, 13.99, 13.9], [-0.0, 8.0, 14.38], [-1.18, 12.0, 14.38], [-2.94, 10.0, 14.87], [-4.11, 11.51, 16.38], [-1.76, 8.48, 16.38], [-0.59, 10.0, 17.9], [-2.35, 12.0, 18.38], [-3.53, 8.0, 18.38], [-5.29, 6.0, 18.86], [-6.46, 7.51, 20.38], [-4.11, 12.48, 20.38], [-2.94, 13.99, 21.89], [-0.0, 8.0, 22.38], [-1.18, 12.0, 22.38], [-2.94, 10.0, 22.86], [-4.11, 11.51, 24.38], [-1.76, 8.48, 24.38], [-0.53, 9.98, 25.89], [-2.31, 11.98, 26.36], [-3.51, 8.12, 26.45], [-5.26, 6.06, 26.57], [-6.21, 7.55, 28.3], [-3.82, 12.35, 28.52], [-2.31, 13.83, 29.7], [-0.4, 11.71, 30.75], [-4.62, 8.5, 6.75], [-7.41, 10.2, 6.83], [0.59, 3.61, 8.27], [-6.55, 8.55, 8.45], [-5.24, 10.09, 9.84], [2.3, 4.06, 10.26], [-8.31, 8.09, 10.52], [-5.29, 13.99, 10.88], [2.94, 7.51, 12.38], [0.59, 4.48, 12.38], [1.76, 6.0, 13.9], [-4.7, 8.0, 14.38], [-5.88, 12.0, 14.38], [-7.64, 10.0, 14.87], [0.59, 3.51, 16.38], [-6.46, 8.48, 16.38], [-5.29, 10.0, 17.9], [2.35, 4.0, 18.38], [-8.23, 8.0, 18.38], [-5.29, 13.99, 18.86], [2.94, 7.51, 20.38], [0.59, 4.48, 20.38], [1.76, 6.0, 21.89], [-4.7, 8.0, 22.38], [-5.88, 12.0, 22.38], [-7.64, 10.0, 22.86], [0.59, 3.51, 24.38], [-6.46, 8.48, 24.38], [-5.31, 10.02, 25.85], [-6.96, 12.08, 26.36], [-8.21, 7.96, 26.54], [-5.18, 13.9, 27.21], [2.95, 7.3, 28.77], [0.48, 4.52, 28.11], [1.29, 5.88, 29.91], [2.11, 3.71, 31.07], [0.08, 0.51, 6.75], [1.99, 10.2, 6.83], [-4.11, 3.61, 8.27], [2.85, 8.55, 8.45], [-0.54, 2.1, 9.84], [-2.4, 4.06, 10.26], [1.09, 8.09, 10.52], [-0.59, 5.99, 10.88], [-1.76, 7.51, 12.38], [-4.11, 4.48, 12.38], [-2.94, 6.0, 13.9], [4.7, 8.0, 14.38], [-1.18, 4.0, 14.38], [1.76, 10.0, 14.87], [-4.11, 3.51, 16.38], [2.94, 8.48, 16.38], [-0.59, 2.0, 17.9], [-2.35, 4.0, 18.38], [1.18, 8.0, 18.38], [-0.59, 6.0, 18.86], [-1.76, 7.51, 20.38], [-4.11, 4.48, 20.38], [-2.94, 6.0, 21.89], [4.7, 8.0, 22.38], [-1.18, 4.0, 22.38], [1.76, 10.0, 22.86], [-4.11, 3.51, 24.38], [2.94, 8.48, 24.38], [-0.58, 1.97, 25.89], [-2.33, 4.48, 25.99], [1.42, 8.12, 26.65], [-0.52, 6.24, 26.71], [-1.72, 7.67, 28.32], [-4.12, 4.63, 28.2], [-2.95, 6.15, 29.63], [-1.74, 3.09, 28.52], [2.13, 5.86, 50.32], [-6.08, 9.71, 50.32], [0.56, 7.49, 50.08], [3.72, 8.44, 50.85], [1.92, 3.54, 50.15], [-1.74, 3.48, 49.13], [-2.31, 5.49, 49.13], [1.43, 5.59, 48.18], [3.78, 8.47, 48.76], [-6.82, 9.55, 48.14], [0.97, 3.27, 47.96], [-0.24, 7.25, 47.87], [-5.14, 10.08, 46.52], [3.1, 6.05, 46.52], [-6.81, 11.76, 46.23], [-1.19, 4.75, 46.22], [1.46, 7.74, 46.19], [-1.83, 7.83, 45.2], [-0.04, 1.84, 45.21], [-5.64, 9.94, 44.23], [-0.66, 4.92, 44.21], [2.62, 5.9, 44.18], [0.96, 7.6, 43.85], [-7.27, 11.61, 43.85], [-2.81, 6.43, 42.52], [-1.63, 2.42, 42.53], [-4.47, 8.13, 42.19], [-8.25, 9.11, 42.17], [-5.61, 12.08, 42.15], [0.54, 4.19, 41.16], [-0.02, 6.2, 41.17], [-3.27, 6.31, 40.18], [-7.7, 9.28, 40.16], [-2.07, 2.27, 40.14], [-6.08, 11.96, 39.81], [2.14, 7.97, 39.8], [-0.45, 2.79, 38.48], [-1.62, 6.78, 38.49], [-2.11, 4.49, 38.15], [1.17, 5.47, 38.13], [3.8, 8.45, 38.11], [-6.5, 8.55, 37.12], [-7.07, 10.56, 37.13], [-0.9, 2.69, 36.19], [1.74, 5.64, 36.13], [-2.09, 6.64, 36.08], [3.25, 8.35, 35.79], [-2.57, 4.3, 35.75], [-0.45, 7.2, 34.44], [0.76, 3.15, 34.53], [0.21, 0.91, 34.19], [-5.78, 9.87, 33.73], [-0.86, 4.79, 34.12], [2.9, 4.96, 33.29], [2.22, 6.94, 33.21], [-1.27, 6.93, 32.27], [-5.55, 9.95, 31.64], [0.26, 2.92, 32.09], [-1.37, 4.66, 31.86], [-0.58, 0.71, 31.97], [-4.92, 5.86, 50.32], [0.97, 9.71, 50.32], [-6.49, 7.49, 50.08], [-3.33, 8.44, 50.85], [-0.43, 11.54, 50.15], [-4.1, 11.47, 49.13], [-4.66, 13.49, 49.13], [-5.62, 5.59, 48.18], [-3.28, 8.47, 48.76], [0.23, 9.55, 48.14], [-1.38, 11.26, 47.96], [-7.29, 7.25, 47.87], [1.91, 10.08, 46.52], [-3.96, 6.05, 46.52], [0.24, 11.76, 46.23], [-3.54, 12.74, 46.22], [-5.59, 7.74, 46.19], [-8.88, 7.83, 45.2], [-2.39, 9.84, 45.21], [1.42, 9.94, 44.23], [-3.01, 12.92, 44.21], [-4.43, 5.9, 44.18], [-6.09, 7.6, 43.85], [-0.22, 11.61, 43.85], [-5.16, 14.42, 42.52], [-3.98, 10.42, 42.53], [2.58, 8.13, 42.19], [-1.19, 9.11, 42.17], [-3.26, 4.09, 42.15], [-1.81, 12.19, 41.16], [-7.08, 6.2, 41.17], [-5.63, 14.3, 40.18], [-0.64, 9.28, 40.16], [-4.42, 10.26, 40.14], [-3.73, 3.97, 39.81], [-4.91, 7.97, 39.8], [-2.8, 10.79, 38.48], [-3.97, 14.78, 38.49], [-4.46, 12.49, 38.15], [-5.88, 5.47, 38.13], [-3.25, 8.45, 38.11], [0.55, 8.55, 37.12], [-0.01, 10.56, 37.13], [-3.25, 10.64, 36.14], [-5.36, 5.65, 36.1], [-4.4, 14.6, 36.07], [-3.75, 8.3, 35.77], [-4.86, 12.32, 35.79], [-7.56, 7.16, 34.36], [-1.5, 11.08, 34.43], [-2.15, 8.88, 34.1], [1.38, 9.85, 33.91], [-3.18, 12.73, 34.07], [-4.15, 4.9, 33.02], [-4.79, 6.91, 33.1], [-3.94, 14.89, 32.33], [1.84, 10.31, 30.54], [-2.11, 10.89, 31.96], [-3.87, 12.61, 31.91], [-2.68, 8.57, 31.82]], "relaxed_positions_A": [[0.08, 8.5, 6.75], [-2.71, 10.2, 6.83], [-4.11, 11.6, 8.27], [-1.85, 8.55, 8.45], [-0.54, 10.09, 9.84], [-2.4, 12.06, 10.26], [-3.61, 8.09, 10.52], [-5.29, 5.99, 10.88], [-6.46, 7.51, 12.38], [-4.11, 12.48, 12.38], [-2.94, 13.99, 13.9], [0.0, 8.0, 14.38], [-1.18, 12.0, 14.38], [-2.94, 10.0, 14.87], [-4.11, 11.51, 16.38], [-1.76, 8.48, 16.38], [-0.59, 10.0, 17.9], [-2.35, 12.0, 18.38], [-3.53, 8.0, 18.38], [-5.29, 6.0, 18.86], [-6.46, 7.51, 20.38], [-4.11, 12.48, 20.38], [-2.94, 13.99, 21.89], [0.0, 8.0, 22.38], [-1.18, 12.0, 22.38], [-2.94, 10.0, 22.86], [-4.11, 11.51, 24.38], [-1.76, 8.48, 24.38], [-0.53, 9.99, 25.92], [-2.36, 11.99, 26.3], [-3.49, 8.15, 26.47], [-5.35, 6.18, 26.48], [-6.26, 7.67, 28.26], [-3.83, 12.3, 28.5], [-1.95, 13.62, 29.51], [0.14, 10.81, 31.54], [-4.62, 8.5, 6.75], [-7.41, 10.2, 6.83], [0.59, 3.61, 8.27], [-6.55, 8.55, 8.45], [-5.24, 10.09, 9.84], [2.3, 4.06, 10.26], [-8.31, 8.09, 10.52], [-5.29, 13.99, 10.88], [2.94, 7.51, 12.38], [0.59, 4.48, 12.38], [1.76, 6.0, 13.9], [-4.7, 8.0, 14.38], [-5.88, 12.0, 14.38], [-7.64, 10.0, 14.87], [0.59, 3.51, 16.38], [-6.46, 8.48, 16.38], [-5.29, 10.0, 17.9], [2.35, 4.0, 18.38], [-8.23, 8.0, 18.38], [-5.29, 13.99, 18.86], [2.94, 7.51, 20.38], [0.59, 4.48, 20.38], [1.76, 6.0, 21.89], [-4.7, 8.0, 22.38], [-5.88, 12.0, 22.38], [-7.64, 10.0, 22.86], [0.59, 3.51, 24.38], [-6.46, 8.48, 24.38], [-5.31, 10.01, 25.87], [-6.94, 12.09, 26.31], [-8.27, 8.04, 26.57], [-5.14, 13.89, 27.17], [3.02, 7.3, 28.73], [0.56, 4.52, 28.11], [1.31, 5.92, 29.89], [2.19, 3.76, 31.05], [0.08, 0.51, 6.75], [1.99, 10.2, 6.83], [-4.11, 3.61, 8.27], [2.85, 8.55, 8.45], [-0.54, 2.1, 9.84], [-2.4, 4.06, 10.26], [1.09, 8.09, 10.52], [-0.59, 5.99, 10.88], [-1.76, 7.51, 12.38], [-4.11, 4.48, 12.38], [-2.94, 6.0, 13.9], [4.7, 8.0, 14.38], [-1.18, 4.0, 14.38], [1.76, 10.0, 14.87], [-4.11, 3.51, 16.38], [2.94, 8.48, 16.38], [-0.59, 2.0, 17.9], [-2.35, 4.0, 18.38], [1.18, 8.0, 18.38], [-0.59, 6.0, 18.86], [-1.76, 7.51, 20.38], [-4.11, 4.48, 20.38], [-2.94, 6.0, 21.89], [4.7, 8.0, 22.38], [-1.18, 4.0, 22.38], [1.76, 10.0, 22.86], [-4.11, 3.51, 24.38], [2.94, 8.48, 24.38], [-0.63, 2.02, 25.92], [-2.12, 4.73, 25.5], [1.46, 8.18, 26.69], [-0.48, 6.29, 26.77], [-1.83, 7.58, 28.4], [-4.69, 4.66, 28.3], [-2.99, 5.86, 29.57], [-1.83, 3.45, 28.44], [2.17, 5.79, 50.32], [-6.04, 9.63, 50.32], [0.6, 7.42, 50.08], [3.76, 8.37, 50.86], [1.96, 3.47, 50.15], [-1.71, 3.4, 49.13], [-2.27, 5.42, 49.13], [1.47, 5.52, 48.18], [3.82, 8.4, 48.76], [-6.78, 9.48, 48.14], [1.01, 3.19, 47.96], [-0.2, 7.18, 47.87], [-5.1, 10.01, 46.53], [3.14, 5.98, 46.53], [-6.77, 11.69, 46.23], [-1.15, 4.67, 46.22], [1.5, 7.67, 46.19], [-1.79, 7.75, 45.21], [0.0, 1.77, 45.21], [-5.6, 9.87, 44.23], [-0.62, 4.85, 44.21], [2.66, 5.83, 44.18], [1.0, 7.53, 43.86], [-7.23, 11.54, 43.85], [-2.77, 6.35, 42.52], [-1.59, 2.35, 42.53], [-4.43, 8.05, 42.2], [-8.21, 9.04, 42.17], [-5.58, 12.01, 42.15], [0.58, 4.12, 41.16], [0.02, 6.13, 41.17], [-3.24, 6.23, 40.19], [-7.66, 9.21, 40.17], [-2.03, 2.19, 40.14], [-6.04, 11.89, 39.82], [2.18, 7.9, 39.81], [-0.41, 2.72, 38.48], [-1.58, 6.71, 38.49], [-2.07, 4.42, 38.15], [1.21, 5.4, 38.13], [3.84, 8.38, 38.11], [-6.47, 8.48, 37.12], [-7.03, 10.49, 37.13], [-0.86, 2.59, 36.15], [1.78, 5.57, 36.13], [-2.04, 6.56, 36.09], [3.32, 8.27, 35.76], [-2.51, 4.24, 35.76], [-0.4, 7.12, 34.42], [0.82, 3.07, 34.49], [0.28, 0.81, 34.11], [-5.74, 9.84, 33.75], [-0.79, 4.72, 34.1], [3.01, 4.97, 33.27], [2.32, 6.95, 33.14], [-1.2, 6.86, 32.25], [-5.49, 9.94, 31.64], [0.36, 2.88, 32.08], [-1.29, 4.6, 31.84], [-0.33, 0.62, 31.83], [-4.88, 5.79, 50.32], [1.01, 9.63, 50.32], [-6.45, 7.42, 50.08], [-3.29, 8.37, 50.86], [-0.39, 11.47, 50.15], [-4.06, 11.4, 49.13], [-4.62, 13.42, 49.13], [-5.58, 5.52, 48.18], [-3.24, 8.4, 48.76], [0.27, 9.48, 48.14], [-1.34, 11.19, 47.96], [-7.25, 7.18, 47.87], [1.95, 10.01, 46.53], [-3.92, 5.98, 46.53], [0.28, 11.69, 46.23], [-3.5, 12.67, 46.22], [-5.55, 7.67, 46.19], [-8.84, 7.75, 45.21], [-2.35, 9.76, 45.21], [1.46, 9.87, 44.23], [-2.97, 12.84, 44.21], [-4.39, 5.83, 44.18], [-6.05, 7.53, 43.86], [-0.18, 11.54, 43.85], [-5.12, 14.35, 42.52], [-3.94, 10.34, 42.53], [2.62, 8.05, 42.2], [-1.15, 9.04, 42.17], [-3.22, 4.01, 42.15], [-1.78, 12.12, 41.16], [-7.04, 6.13, 41.17], [-5.59, 14.23, 40.19], [-0.61, 9.21, 40.17], [-4.38, 10.19, 40.14], [-3.69, 3.89, 39.82], [-4.87, 7.9, 39.81], [-2.76, 10.72, 38.48], [-3.93, 14.7, 38.49], [-4.42, 12.41, 38.15], [-5.85, 5.4, 38.13], [-3.21, 8.38, 38.11], [0.59, 8.48, 37.12], [0.03, 10.49, 37.13], [-3.23, 10.57, 36.15], [-5.33, 5.57, 36.11], [-4.37, 14.55, 36.07], [-3.72, 8.21, 35.78], [-4.84, 12.27, 35.79], [-7.5, 7.07, 34.35], [-1.52, 11.0, 34.51], [-2.12, 8.77, 34.11], [1.29, 9.85, 33.82], [-3.14, 12.67, 34.06], [-4.07, 4.85, 33.17], [-4.76, 6.83, 33.08], [-3.7, 14.81, 32.17], [2.1, 10.06, 30.32], [-1.99, 10.76, 32.0], [-3.69, 12.54, 31.84], [-2.66, 8.46, 31.81]], "largest_force_eV_per_A": 0.076}, "notes_on_the_results": {"warnings": ["CdAs₂'s bare levels, and so the dipole, are those of its partly filled plane, and may be far from a real surface's. So may the line-up, where the crystals hardly bond.", "The joined cell has rearranged, moving an atom of Cd in CdAs₂ by 2.1 Å and an atom of S in LaOS by 1.8 Å, and another search could end elsewhere.", "The crystals have begun to react or mix, and the values include that. These atoms have lost at least half of their shortest bonds to their own crystal, and are bonded to the other: 1 Cd of CdAs₂ (from As to O) and 2 S of LaOS (from S to Cd).", "Alone, the slab of CdAs₂ has rearranged, moving an atom of Cd by 2.4 Å. Its bare levels are that slab's, and the work is measured against it."]}, "run_times": ["structure search with the learned potential PET-MAD and D3 (228 atoms): 364 s on 16 vCPUs (Intel Xeon).", "r²SCAN+rVV10 potentials and edges of a bulk crystal in our DFT code, 2 runs (6 to 12 atoms): 7 to 8 s each on 16 vCPUs (AMD EPYC).", "HSE06 band edges of a bulk crystal in our DFT code, 2 runs (6 to 12 atoms): 12 to 24 s each on 16 vCPUs (AMD EPYC).", "r²SCAN+rVV10 relaxation of a slab in our DFT code, 3 runs (108 to 228 atoms): 112 to 2,380 s each on 16 vCPUs (AMD EPYC, Intel Xeon).", "r²SCAN+rVV10 single point of a slab in our DFT code, 3 runs (108 to 228 atoms): 86 to 468 s each on 16 vCPUs (Intel Xeon)."]}